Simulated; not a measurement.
{"reaction": "CuCl + CH3CH2I → Cu(C2H5)ClI", "what": "Oxidative addition in the gas: the metal inserts into the C–I bond of CH3CH2I.", "about": "One reaction of two uncharged molecules in the gas. The first is a precursor for atomic layer or chemical vapour deposition, a fragment of one or the product of its earlier exchanges, and the other a co-reactant, etchant, by-product or radical that it may meet. Such reactions run where doses overlap, and are only analogues of those on a surface. The reaction was listed by rule, so the same pair may react faster in another way, and its molecules may never have been made. Each is taken as a monomer, though some, such as BH3 and many of Al's, dimerise. Formulas show which atoms are joined, and no multiple bonds.", "method": {"program": "PySCF 2.15.1, in Gaussian basis sets with density fitting. Elements beyond Kr have scalar-relativistic core potentials, and lighter ones no relativity.", "search": "The learned potential OrbMol-v2 searched each molecule's shapes, conformers and spins. It sought the path from random guesses with the bonds half made, and by drawing the free molecules together, and followed each saddle down on both sides. Isomers of one complex are taken to interconvert freely.", "structures": "The lowest few forms of each molecule and the lowest path's saddles were relaxed in ωB97X-D3(BJ), in def2-TZVP with def2-SVP on C and H. So were that path's intermediates, and the reactants' complex and the deepest one where the potential binds them by over 34 kJ/mol, in one whole spin. That functional also gave the harmonic vibrations (by finite differences), the dipoles, the Mayer bond orders and the Hirshfeld charges, whose free atoms are spherical, spin-restricted Hartree–Fock ones.", "energies": "Single points on those structures in def2-TZVPD, with no counterpoise correction. ωB97M-V is the main method, and each molecule has the spin that is lowest in it. Open shells are unrestricted, and so is a singlet saddle, pair's complex or molecule with a partly filled d shell, where ωB97X-D3(BJ) finds that lower. Those states were tested for stability only in that functional, from which the others start. The d⁰ molecules of Cr, Ru and Os were tested too, unless a doubt says otherwise, but are taken as open shells only where all four functionals prefer that by 8 kJ/mol or more, since exact exchange favours it. Other singlet molecules are restricted and untested. r²SCAN has no exact exchange, and usually puts barriers too low. Spin–orbit coupling is left out, but for the levels of free O, OH and halogen atoms, which are from separate first-order PBE0 runs in our DFT code.", "CCSD(T)": "On restricted Hartree–Fock orbitals with a frozen core, in def2-TZVPP, plus MP2's change on going to def2-QZVPP. It isn't extrapolated to a complete basis. Transition metals' outer s and p shells, and the d shells of Ga to Br and In to I, are correlated in these valence bases with no counterpoise correction, which overbinds their saddles and complexes (by up to 26 kJ/mol, or 39%, in a few tests in MP2).", "thermal_terms": "Ideal gases at 1 bar, of rigid rotors with unscaled harmonic vibrations, each in one conformer. The entropy of modes under about 100 cm⁻¹ is damped by Grimme's formula. All the methods share these terms.", "rates": "Transition-state theory from the free reactants over each saddle, with Eckart's tunnelling. That is in series with their meeting, as hard spheres 5 Å across, and with the products' parting, by detailed balance with such a meeting (or for a single product, with its falling apart at kT/h). They're forward rates, in the limit of high pressure, with any complex in a steady state. An error of 10 kJ/mol changes one eightfold at 300 °C. The shared entropies' error can be tenfold too, and isn't in the spread."}, "known_errors": ["Against measurements on small molecules, ωB97M-V missed three of our five marks. Its reaction enthalpies are off by 7 kJ/mol on average (8%) in 27 cases with no transition metal, which passed, and by 20 (24%) in 14 with one, which missed. Its 16 rates of abstraction are off threefold on average, which passed. Its 12 other rates are off twentyfold, and their changes between like cases by 106%, which missed. The worst are its only two of transition metals: Ti(NMe2)4 with NH3 is ten million times too slow, for no known reason, and Fe(CO)4 with H2, which changes spin, 20,000 times too fast. Its 20 activation energies are off by 7 kJ/mol (42%), which missed. In that order CCSD(T), which lacks that Ti case, is off by 6%, 16%, elevenfold, eightfold and 21%. Four more cases have no calculated rate. Nearly all the rates are of silanes and germanes, and none is of Mo, W, Ru, Rh or Ir, nor of an exchange between centres, a silylation, an addition to an oxo or a transfer of O.", "In 47 random cases with a rate, most of them small, a separate search from other random starts gave one over ten times higher in 1 (2%), by 300,000 times, and over ten times lower in 2.", "DFT refines only the potential's lowest saddle for a stage, unless that fails. "], "caution": "Some of these results are doubtful; see the notes after them.", "molecules": {"CuCl": {"spin": "singlet", "charges_e": ["Cu +0.42"], "dipole_D": 5.57, "symmetry_number": 1}, "CH3CH2I": {"spin": "singlet", "reacting_bonds": ["C–I 2.13 Å, order 1.03"], "charges_e": ["C -0.08"], "dipole_D": 1.91, "symmetry_number": 1}, "Cu(C2H5)ClI": {"spin": "triplet", "reacting_bonds": ["Cu–C 2.17 Å, order 0.46", "Cu–I 2.40 Å, order 1.03"], "charges_e": ["Cu +0.42"], "dipole_D": 4.94, "symmetry_number": 1}}, "the_parted_bond_in_the_product": "C–I 4.03 Å, order 0.00", "reaction_enthalpy_at_298_K_kJ_mol": {"ωB97M-V": 68.2, "PW6B95-D3(BJ)": 43.7, "PBE0-D3(BJ)": 32.9, "r²SCAN-D4": -29.4, "CCSD(T)": 69.3, "range": "98.7 kJ/mol, 203% of their mean size", "signs": "differ"}, "of_which_zero_point_kJ_mol": -7.8, "reaction_entropy_at_298_K_J_mol_K": -100.7, "ωB97M-V_reaction_free_energy_at_1_bar_kJ_mol": {"100 °C": 107.0, "200 °C": 118.6, "300 °C": 130.1, "400 °C": 141.6}, "paths": [{"whole_spin": "singlet", "tries": 192, "path": "The lowest found, which DFT didn't confirm whole, so it has no rate. A lower one may exist.", "stages": [{"no_saddle_in_DFT": "The potential has one between the reactants' complex and the product. DFT converged no saddle from it.", "electronic_energy_of_the_potentials_saddle_over_the_free_reactants_kJ_mol": {"ωB97M-V": -38.8, "PW6B95-D3(BJ)": -55.3, "PBE0-D3(BJ)": -59.0, "r²SCAN-D4": -107.9, "range": "69.1 kJ/mol, 106% of their mean size", "signs": "agree"}}], "lowest_complexes_found": [{"what": "the reactants' complex", "enthalpy_over_the_free_reactants_at_298_K_kJ_mol": {"ωB97M-V": -113.5, "PW6B95-D3(BJ)": -117.7, "PBE0-D3(BJ)": -122.7, "r²SCAN-D4": -141.0, "range": "27.5 kJ/mol, 22% of their mean size", "signs": "agree"}, "entropy_at_298_K_J_mol_K": -132.4, "parting": ["C–I 2.14 Å, order 0.99"], "forming": ["Cu–C 3.38 Å, order 0.00", "Cu–I 2.45 Å, order 0.65"], "charge_on_the_first_reactants_atoms_e": -0.25}]}, {"whole_spin": "triplet", "tries": 192, "path": "The lowest found. A lower one may exist.", "stages": [{"saddle_between": "the reactants' complex and the product, by descents in DFT", "imaginary_mode_cm-1": "283i", "enthalpy_over_the_free_reactants_at_298_K_kJ_mol": {"ωB97M-V": 205.5, "PW6B95-D3(BJ)": 168.1, "PBE0-D3(BJ)": 152.9, "r²SCAN-D4": 105.4, "CCSD(T)": 198.4, "range": "100.1 kJ/mol, 60% of their mean size", "signs": "agree"}, "of_which_zero_point_kJ_mol": -3.0, "entropy_at_298_K_J_mol_K": -120.8, "parting": ["C–I 2.29 Å, order 0.72"], "forming": ["Cu–C 4.35 Å, order 0.13", "Cu–I 2.49 Å, order 0.96"], "charge_on_the_first_reactants_atoms_e": -0.04, "spin_on_them": 1.37, "structure_Å": "Cu 0.00 0.00 0.00; Cl 0.88 -0.48 1.86; C -3.16 -0.98 3.15; H -3.73 -1.43 3.98; H -3.28 0.12 3.21; H -2.09 -1.20 3.31; C -3.64 -1.52 1.83; H -4.67 -1.23 1.56; H -3.50 -2.60 1.69; I -2.41 -0.61 0.13"}]}], "rates": {"whole_spin": "triplet", "caution": "The singlet path has no rate, and may lie lower, so the real rate may be far higher than the one given.", "°C": [100, 200, 300, 400], "log10_rate_constant_cm3_per_molecule_and_s": {"ωB97M-V": [-41.6, -35.5, -31.5, -28.6], "PW6B95-D3(BJ)": [-36.4, -31.3, -28.0, -25.7], "PBE0-D3(BJ)": [-34.2, -29.7, -26.7, -24.5], "r²SCAN-D4": [-27.6, -24.4, -22.3, -20.8], "CCSD(T)": [-40.6, -34.7, -30.8, -28.1], "range": [14.0, 11.1, 9.2, 7.8]}, "ωB97M-V_log10_chance_per_collision": [-32.1, -26.0, -22.0, -19.2], "ωB97M-V_limited_at_300_°C_by": "a saddle", "ωB97M-V_tunnelling_factor_at_the_highest_saddle": [1.1, 1.0, 1.0, 1.0]}, "doubts": ["A single product has to lose its energy in collisions, so at a reactor's low pressure the rate can be far lower, or the product may fall apart in another way.", "The singlet path has no rate, and may lie lower, so the real rate may be far higher than the one given.", "Only side-on paths were sought, and none by attack on the carbon's back or by radicals.", "Some of these results are doubtful; see the notes after them."], "notes_on_the_results": {"caution": ["No singlet minimum was found for Cu(C2H5)ClI. In ωB97X-D3(BJ) every such start rearranged, the best to a form at least 190 kJ/mol lower, in which a new C–I bond has formed and a ligand has left the Cu. So the values below are for a high-lying triplet, and not for what the pair would really form."], "doubts": ["CCSD(T) is unsure for Cu(C2H5)ClI, whose T1 diagnostic is 0.055.", "In ωB97X-D3(BJ) Cu(C2H5)ClI has a singlet form at least 190 kJ/mol lower, in which a new C–I bond has formed and a ligand has left the Cu, so it may not last.", "DFT didn't confirm the potential's lowest saddle for a stage of the triplet path, so the one given is from its next, which was up to 39 kJ/mol higher.", "The rate is the triplet path's, which the reactants in their lowest spins can reach only by a change of spin. That crossing wasn't calculated, and can make it far slower.", "At 100 °C and 1 bar a complex's free energy in ωB97M-V is 63 kJ/mol under both the free reactants' and the products'. So once collisions have cooled it the pair can be held there, and the products may come far more slowly than this rate, which counts only free reactants."]}, "run_times": ["search over shapes, conformers and spins, with the learned potential OrbMol-v2, 3 runs (2 to 10 atoms): 8 to 41 s each on 4 vCPUs (AMD EPYC).", "ωB97X-D3(BJ) relaxations and vibrations, and single points in four functionals, in PySCF (2 atoms): 22 s on 16 vCPUs (AMD EPYC).", "ωB97X-D3(BJ) relaxations and vibrations, and single points in four functionals, in PySCF (8 atoms): 100 s on 4 vCPUs (AMD EPYC).", "ωB97X-D3(BJ) relaxations and vibrations, and single points in four functionals, in PySCF (10 atoms): 1,169 s on 8 vCPUs (AMD EPYC).", "search for a reaction's path, with the learned potential OrbMol-v2, 4 runs (10 atoms): 132 to 351 s each on 16 vCPUs (AMD EPYC, Intel Xeon).", "ωB97X-D3(BJ) saddle search and vibrations, and single points in four functionals, in PySCF, 2 runs (10 atoms): 3,677 to 7,294 s each on 8 vCPUs (AMD EPYC).", "ωB97X-D3(BJ) relaxation of a complex, its vibrations, and single points in four functionals, in PySCF (10 atoms): 532 s on 8 vCPUs (AMD EPYC).", "CCSD(T) in a triple-zeta basis, and MP2 in that and a quadruple-zeta one, in PySCF, 2 runs (10 atoms): 5,341 to 8,780 s each on 32 vCPUs (AMD EPYC, Intel Xeon).", "CCSD(T) in a triple-zeta basis, and MP2 in that and a quadruple-zeta one, in PySCF (2 atoms): 59 s on 4 vCPUs (AMD EPYC).", "CCSD(T) in a triple-zeta basis, and MP2 in that and a quadruple-zeta one, in PySCF (8 atoms): 102 s on 8 vCPUs (AMD EPYC)."]}